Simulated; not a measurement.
{"material": "Pm-3m Ti₃InN(110) on I-42d CuGaSe₂(101)", "family": "metals on semiconductors and insulators", "design": {"substrate": "CuGaSe2", "film": "Ti3InN", "fit": 1}, "method": "One abrupt interface between two stoichiometric slabs in vacuum, at 0 K, with the film strained to the substrate. Indices are on the axes of each space group's standard setting. Each crystal was relaxed beforehand in r²SCAN+rVV10 in VASP. The learned potential PET-MAD ranked its faces and endings, and with D3 chose the arrangement, and but for magnetic metals and some other magnets set the film's thinning and inner displacements and each slab's far face, which DFT holds as they are. r²SCAN+rVV10 in our DFT code (PAW, 480 eV, dipole correction) relaxed up to 6 Å on each side of the interface, and the same atoms of each slab alone, for up to three pairs of endings. The values are those of the pair with the highest work of separation less the cost of its two cuts, which is the potential's less what the bare slabs gain in DFT. Band edges are those of the unstrained bulk crystals in HSE06, plus any spin–orbit shift from r²SCAN in VASP, lined up by the atoms' potentials in each slab's middle, and followed to the interface along any field there.", "check_against_measurements": {"summary": "The barriers were compared with published measurements on 249 pairs, whatever face was measured and with a pair's two barriers related by its measured gap, and were 0.45 eV off for electrons and 0.53 for holes (root mean square), with the largest misses on wide gaps. Their differences between two substrates under one metal beat predicting none, though for electrons only narrowly without the gaps of over 5 eV, but those between two metals on one substrate didn't: they were 0.44 eV off against 0.38, though 70% of those measured at 0.2 eV or more had the right sign. The works were compared with those of 62 pairs, mostly from liquid drops on ceramics or glass and then raised by 28% (the median by which the solid metals' calculated surface energies exceed their liquids' measured surface tensions), and were 0.76 J/m² too high on average, most of all on nitrides, SiC and diamond, and their differences were worse than predicting none (1.04 against 0.54 J/m²). The dipole is unchecked. Where two metals' barriers were calculated to differ by 0.65 eV or more, the measured difference was typically a third of that, so a ranking of metals is the calculation's, and may not hold in real contacts. The 25 electron barriers that were calculated at 0.6 eV or less, with 1.5 eV or more for holes, were 0.5 eV too low on average. About a fifth of the library was added after this comparison: most of its magnets, ordered alloys and semimetals, every crystal of over 24 atoms, and those with Pr, Nd or a noble gas. Eleven electron barriers with those metals, seven of them Cr's, were then 0.77 eV off, or 0.43 without Cr on BN, which was 2.2 eV too low. Three more were stopped unfinished.", "properties": {"electron barrier": {"bar": "missed, with an error in a change of substrate of 0.63 eV, against a bar of 0.40 and 1.31 for predicting no change", "least_change_taken_as_resolved": "0.65 eV"}, "hole barrier": {"bar": "missed, with an error in a change of substrate of 0.80 eV, against a bar of 0.40 and 1.71 for predicting no change", "least_change_taken_as_resolved": "0.8 eV"}}, "failed": {"a barrier's change between two metals on one substrate": "an error of 0.44 eV, against a bar of 0.40 and 0.38 for predicting no change", "work of separation": "an error in a change of 1.04 J/m², against a bar of 0.45 and 0.54 for predicting no change"}}, "known_limit": "Against measurements of liquid metals on crystals with a gap, this method's works of separation did worse than predicting no change. They are those of ideal, clean faces, and can be many times the measured ones, above all on diamond, SiC and nitrides. Our DFT code often warns that a k-mesh, which is shifted off Γ, lacks the crystal's symmetry. For 107 bulk crystals with that warning, the HSE06 gaps were within 0.1 eV of VASP's. Its effect on the slabs is untested.", "warnings": ["Nothing tests how far the two crystals would react in time, or whether this interface could be grown. Other faces, endings or oxygen contents can give very different values."], "caution": "Some of these results are doubtful; see the notes after them.", "substrate": {"formula": "CuGaSe2", "space_group": "I-42d", "lattice_lengths_A": [5.594, 5.594, 11.04], "face": "(101)", "cells_in_the_ending": 1, "outer_planes_before_relaxing": "Se, Ga at 0.6 Å, Se at 1.3 Å, Ga at 1.9 Å", "on_the_relaxed_bare_face": "each element's outermost atom lies at a depth of 0.0 Å for Se, 1.2 Å for Ga and 3.0 Å for Cu", "hse06_gap_eV": 1.36, "r2scan_rvv10_gap_without_spin_orbit_coupling_eV": 0.59, "spin_orbit_coupling_included": true, "bare_ionisation_energy_eV": 5.65, "bare_electron_affinity_eV": 4.29}, "film": {"formula": "Ti3InN", "space_group": "Pm-3m", "lattice_lengths_A": [4.179, 4.179, 4.179], "face": "(110)", "cells_in_the_ending": 1, "outer_planes_before_relaxing": "Ti₂, TiInN at 1.5 Å, Ti₂ at 3.0 Å", "on_the_relaxed_bare_face": "each element's outermost atom lies at a depth of 0.0 Å for Ti, 1.1 Å for In and 1.4 Å for N", "note": "The lattice lengths are the unstrained crystal's, and the bare levels the strained film's.", "bare_work_function_eV": 3.45}, "fit": "4 cells of Ti₃InN(110) on 3 of CuGaSe₂(101), with [1-1-2] along [1-3-1], in 103.9 Å² and 200 atoms; the film is strained by +4.7% and +0.4% in the plane and −2.4% along its normal", "values": {"electron_barrier_eV": 0.29, "hole_barrier_eV": 1.07, "work_of_separation_J_per_m2": 2.68, "shortest_distance_across_A": 2.52, "interface_dipole_eV": -1.13}, "standard_errors": {"electron_barrier_eV": 0.2, "hole_barrier_eV": 0.2, "interface_dipole_eV": 0.2}, "definitions": {"electron_barrier_eV": "The substrate's conduction edge less the Fermi level.", "hole_barrier_eV": "The Fermi level less the substrate's valence edge.", "work_of_separation_J_per_m2": "The energy to part the interface into two relaxed slabs, with the film still strained.", "shortest_distance_across_A": "The shortest distance between an atom of the substrate and one of the film.", "interface_dipole_eV": "How far joining raises the film's levels against the substrate's, from where a common vacuum level puts them.", "standard_errors": "Rough allowances for tied endings, a field in a slab, charge in r²SCAN's bands or a semimetal's gap on the k-mesh. They aren't statistical, and leave out the method's own error."}, "search": ["the learned potential PET-MAD, with D3's dispersion, relaxed 64 placings of 6 pairs of endings, and has a work of separation of 2.81 J/m² for this one", "CuGaSe₂ ends, before relaxing and in one cell of its face, in Se, Ga at 0.6 Å, Se at 1.3 Å, Ga at 1.9 Å", "Ti₃InN ends, before relaxing and in one cell of its face, in Ti₂, TiInN at 1.5 Å, Ti₂ at 3.0 Å"], "other_endings": ["in the same DFT with CuGaSe₂ ending in Cu, Se at 0.6 Å, Cu at 1.2 Å, Se at 1.9 Å, which ranks 0.17 J/m² behind: electron barrier 0.22 eV, hole barrier 1.14 eV, dipole −0.95 eV and work of separation 2.51 J/m², with a bare ionisation energy of 5.54 eV for CuGaSe₂ and Ti–Se nearest across (its joined cell's furthest atom, of Cu, moved 2.89 Å; less sure, for charge in r²SCAN's own bands, a rearranged joined cell and the start of a reaction or of mixing)", "in the same DFT with Ti₃InN ending in Ti, TiInN at 1.5 Å, Ti₂ at 3.0 Å (the cut goes through a plane of Ti₂, and leaves it partly filled, with Ti), which ranks 0.68 J/m² behind: electron barrier 0.57 eV, hole barrier 0.80 eV, dipole −1.59 eV and work of separation 1.97 J/m², with a bare work function of 3.27 eV for Ti₃InN and Ti–Se nearest across (its joined cell's furthest atom, of Ga, moved 1.48 Å; less sure, for a rearranged joined cell and the start of a reaction or of mixing)"], "bonding": "shortest distance across 2.52 Å (Ti–Se, the film's atom first); contacts within 1.17 times their covalent radii and 0.7 Å of both atoms' shortest: Ti–Se 21.2 per nm² at 2.52–3.08 Å, Ti–Ga 12.5 per nm² at 2.55–3.25 Å, In–Ga 1.9 per nm² at 2.88–2.97 Å", "structure": {"cell_A": [[8.391, 6.188, 0.0], [-8.391, 6.188, 0.0], [0.0, 0.0, 48.0]], "symbols": "Cu Se Cu Se Ga Se Ga Se Cu Se Cu Se Ga Se Ga Se Cu Se Cu Se Ga Se Ga Se Cu Se Cu Se Ga Se Ga Se Cu Se Cu Se Ga Se Ga Se Cu Se Cu Se Ga Se Ga Se Cu Se Cu Se Ga Se Ga Se Cu Se Cu Se Ga Se Ga Se Cu Se Cu Se Ga Se Ga Se Cu Se Cu Se Ga Se Ga Se Cu Se Cu Se Ga Se Ga Se Cu Se Cu Se Ga Se Ga Se Cu Se Cu Se Ga Se Ga Se Cu Se Cu Se Ga Se Ga Se Cu Se Cu Se Ga Se Ga Se Ti In N Ti Ti Ti In N Ti Ti Ti In N Ti Ti Ti In N Ti Ti Ti In N Ti Ti Ti In N Ti Ti Ti In N Ti Ti Ti In N Ti Ti Ti In N Ti Ti Ti In N Ti Ti Ti In N Ti Ti Ti In N Ti Ti Ti In N Ti Ti Ti In N Ti Ti Ti In N Ti Ti Ti In N Ti Ti", "substrate_atoms": 120, "positions_from_the_learned_potential_A": [[-0.08, 0.38, 7.19], [1.02, 7.86, 6.5], [2.48, 9.14, 7.79], [-6.89, 5.23, 8.09], [0.08, 7.2, 8.59], [-1.38, 9.03, 9.34], [0.0, 10.94, 9.94], [1.4, 6.61, 10.57], [2.79, 8.45, 11.18], [1.42, 10.31, 11.8], [-5.59, 5.99, 12.42], [-1.4, 7.84, 13.03], [-0.0, 9.72, 13.67], [-4.22, 5.39, 14.3], [2.8, 7.25, 14.92], [1.4, 9.13, 15.56], [-5.59, 4.79, 16.17], [-1.38, 6.65, 16.79], [-0.0, 8.52, 17.42], [-4.2, 4.18, 18.02], [-0.0, 12.24, 18.66], [1.38, 7.92, 19.29], [2.8, 9.78, 19.91], [-6.99, 5.47, 20.55], [-0.0, 7.32, 21.16], [-1.38, 9.18, 21.78], [-0.0, 11.05, 22.41], [1.4, 6.71, 23.01], [2.8, 8.58, 23.65], [1.38, 10.45, 24.28], [-5.59, 6.12, 24.9], [-1.41, 8.01, 25.55], [-0.06, 9.89, 26.1], [-4.02, 5.6, 26.7], [2.53, 7.49, 27.28], [1.46, 9.51, 27.9], [-5.39, 5.11, 28.64], [-1.06, 7.52, 29.29], [1.4, 9.85, 30.3], [-2.93, 4.4, 30.29], [2.72, 6.57, 7.19], [-4.58, 7.86, 6.5], [-3.12, 9.14, 7.79], [4.3, 5.23, 8.09], [-5.51, 7.2, 8.59], [1.42, 2.84, 9.34], [2.8, 4.75, 9.94], [-4.2, 6.61, 10.57], [-2.8, 8.45, 11.18], [4.22, 4.13, 11.8], [5.59, 5.99, 12.42], [1.4, 1.65, 13.03], [2.8, 3.53, 13.67], [6.97, 5.39, 14.3], [-2.8, 7.25, 14.92], [-4.2, 9.13, 15.56], [5.59, 4.79, 16.17], [-6.97, 6.65, 16.79], [2.8, 2.33, 17.42], [-1.4, 10.37, 18.02], [2.8, 6.06, 18.66], [-4.22, 7.92, 19.29], [-2.8, 9.78, 19.91], [4.2, 5.47, 20.55], [-5.59, 7.32, 21.16], [1.42, 2.99, 21.78], [2.8, 4.86, 22.41], [-4.2, 6.71, 23.01], [-2.8, 8.58, 23.65], [4.17, 4.26, 24.28], [5.59, 6.12, 24.9], [1.41, 1.76, 25.58], [2.73, 3.72, 26.12], [6.97, 5.53, 26.81], [-2.85, 7.58, 27.47], [3.84, 2.96, 28.18], [5.07, 4.99, 28.19], [1.33, 1.0, 29.84], [-3.43, 7.27, 29.94], [6.11, 4.54, 30.36], [-2.88, 6.57, 7.19], [-1.78, 1.67, 6.5], [-0.32, 2.95, 7.79], [-1.29, 5.23, 8.09], [5.68, 7.2, 8.59], [4.22, 9.03, 9.34], [-2.79, 4.75, 9.94], [6.99, 6.61, 10.57], [-0.01, 2.27, 11.18], [-1.38, 4.13, 11.8], [-0.0, 5.99, 12.42], [4.2, 7.84, 13.03], [-2.8, 3.53, 13.67], [1.38, 5.39, 14.3], [-0.0, 1.06, 14.92], [-1.4, 2.94, 15.56], [-0.0, 4.79, 16.17], [4.22, 6.65, 16.79], [-2.8, 2.33, 17.42], [1.4, 4.18, 18.02], [-2.8, 6.06, 18.66], [-1.42, 1.73, 19.29], [-0.0, 3.59, 19.91], [-1.4, 5.47, 20.55], [5.59, 7.32, 21.16], [4.22, 9.18, 21.78], [-2.8, 4.86, 22.41], [6.99, 6.71, 23.01], [-0.0, 2.4, 23.65], [-1.42, 4.26, 24.28], [-0.0, 6.12, 24.9], [4.14, 7.97, 25.55], [-2.82, 3.62, 26.1], [1.28, 5.52, 26.84], [0.32, 1.02, 27.6], [-1.38, 2.71, 27.77], [-0.4, 4.76, 28.57], [4.0, 7.07, 29.22], [6.36, 7.63, 29.9], [1.62, 4.64, 30.3], [5.67, 7.33, 41.5], [5.67, 4.25, 41.43], [3.58, 7.34, 41.23], [3.57, 5.73, 40.09], [3.57, 8.95, 40.09], [5.66, 4.24, 38.57], [5.67, 7.34, 38.55], [3.57, 4.24, 38.56], [3.57, 8.89, 37.11], [3.57, 5.78, 37.11], [5.67, 7.34, 35.68], [5.66, 4.25, 35.7], [3.57, 7.32, 35.7], [3.59, 5.79, 34.18], [3.6, 8.86, 34.25], [5.67, 4.23, 32.83], [5.75, 7.35, 32.81], [3.59, 4.08, 32.8], [3.81, 8.98, 31.42], [3.72, 5.6, 31.39], [1.47, 1.15, 41.5], [1.48, 10.44, 41.43], [-0.61, 1.15, 41.23], [-0.63, 11.92, 40.09], [-0.62, 2.76, 40.09], [1.47, 10.43, 38.57], [1.48, 1.15, 38.55], [-0.63, 10.43, 38.56], [-0.62, 2.71, 37.11], [7.77, 5.78, 37.11], [1.47, 1.16, 35.76], [1.48, 10.43, 35.7], [-0.62, 1.17, 35.72], [7.8, 5.82, 34.29], [-0.6, 2.7, 34.24], [1.47, 10.29, 32.77], [1.51, 1.17, 32.97], [-0.59, 10.46, 32.91], [-0.15, 2.86, 31.26], [-0.3, 11.95, 31.37], [1.47, 7.33, 41.5], [1.48, 4.25, 41.43], [-0.61, 7.34, 41.23], [-0.63, 5.73, 40.09], [-0.62, 8.95, 40.09], [1.47, 4.24, 38.57], [1.48, 7.34, 38.55], [-0.63, 4.24, 38.56], [-0.62, 8.89, 37.11], [-0.62, 5.78, 37.11], [1.47, 7.33, 35.63], [1.47, 4.26, 35.68], [-0.62, 7.31, 35.7], [-0.64, 5.86, 34.12], [-0.65, 8.87, 34.29], [1.49, 4.33, 32.81], [1.48, 7.35, 32.66], [-0.63, 4.22, 32.78], [-0.85, 8.92, 31.47], [-0.69, 5.56, 31.11], [-2.72, 7.33, 41.5], [-2.72, 4.25, 41.43], [-4.81, 7.34, 41.23], [-4.82, 5.73, 40.09], [3.57, 2.76, 40.09], [-2.73, 4.24, 38.57], [-2.72, 7.34, 38.55], [-4.83, 4.24, 38.56], [3.57, 2.71, 37.11], [-4.82, 5.78, 37.11], [-2.73, 7.34, 35.67], [-2.71, 4.25, 35.68], [-4.82, 7.33, 35.73], [-4.84, 5.82, 34.27], [3.55, 2.67, 34.28], [-2.74, 4.27, 32.78], [-2.82, 7.33, 32.8], [-4.86, 4.29, 32.86], [3.13, 2.77, 31.12], [-5.19, 5.66, 31.19]], "relaxed_positions_A": [[-0.08, 0.38, 7.19], [1.02, 7.86, 6.5], [2.48, 9.14, 7.79], [-6.89, 5.23, 8.09], [0.08, 7.2, 8.59], [-1.38, 9.03, 9.34], [0.0, 10.94, 9.94], [1.4, 6.61, 10.57], [2.79, 8.45, 11.18], [1.42, 10.31, 11.8], [-5.59, 5.99, 12.42], [-1.4, 7.84, 13.03], [0.0, 9.72, 13.67], [-4.22, 5.39, 14.3], [2.8, 7.25, 14.92], [1.4, 9.13, 15.56], [-5.59, 4.79, 16.17], [-1.38, 6.65, 16.79], [0.0, 8.52, 17.42], [-4.2, 4.18, 18.02], [0.0, 12.24, 18.66], [1.38, 7.92, 19.29], [2.8, 9.78, 19.91], [-6.99, 5.47, 20.55], [0.0, 7.32, 21.16], [-1.38, 9.18, 21.78], [0.0, 11.05, 22.41], [1.4, 6.71, 23.01], [2.8, 8.58, 23.65], [1.38, 10.45, 24.28], [-5.59, 6.12, 24.9], [-1.41, 8.01, 25.54], [-0.06, 9.87, 26.11], [-4.03, 5.6, 26.69], [2.57, 7.46, 27.29], [1.46, 9.48, 27.91], [-5.42, 5.1, 28.62], [-1.09, 7.54, 29.28], [1.41, 9.8, 30.33], [-2.97, 4.46, 30.29], [2.72, 6.57, 7.19], [-4.58, 7.86, 6.5], [-3.12, 9.14, 7.79], [4.3, 5.23, 8.09], [-5.51, 7.2, 8.59], [1.42, 2.84, 9.34], [2.8, 4.75, 9.94], [-4.2, 6.61, 10.57], [-2.8, 8.45, 11.18], [4.22, 4.13, 11.8], [5.59, 5.99, 12.42], [1.4, 1.65, 13.03], [2.8, 3.53, 13.67], [6.97, 5.39, 14.3], [-2.8, 7.25, 14.92], [-4.2, 9.13, 15.56], [5.59, 4.79, 16.17], [-6.97, 6.65, 16.79], [2.8, 2.33, 17.42], [-1.4, 10.37, 18.02], [2.8, 6.06, 18.66], [-4.22, 7.92, 19.29], [-2.8, 9.78, 19.91], [4.2, 5.47, 20.55], [-5.59, 7.32, 21.16], [1.42, 2.99, 21.78], [2.8, 4.86, 22.41], [-4.2, 6.71, 23.01], [-2.8, 8.58, 23.65], [4.17, 4.26, 24.28], [5.59, 6.12, 24.9], [1.41, 1.76, 25.56], [2.7, 3.72, 26.12], [6.98, 5.52, 26.8], [-2.85, 7.58, 27.46], [3.84, 2.98, 28.17], [5.09, 5.0, 28.23], [1.31, 1.03, 29.8], [-3.44, 7.28, 29.95], [6.14, 4.57, 30.39], [-2.88, 6.57, 7.19], [-1.78, 1.67, 6.5], [-0.32, 2.95, 7.79], [-1.29, 5.23, 8.09], [5.68, 7.2, 8.59], [4.22, 9.03, 9.34], [-2.79, 4.75, 9.94], [6.99, 6.61, 10.57], [-0.01, 2.27, 11.18], [-1.38, 4.13, 11.8], [0.0, 5.99, 12.42], [4.2, 7.84, 13.03], [-2.8, 3.53, 13.67], [1.38, 5.39, 14.3], [0.0, 1.06, 14.92], [-1.4, 2.94, 15.56], [0.0, 4.79, 16.17], [4.22, 6.65, 16.79], [-2.8, 2.33, 17.42], [1.4, 4.18, 18.02], [-2.8, 6.06, 18.66], [-1.42, 1.73, 19.29], [0.0, 3.59, 19.91], [-1.4, 5.47, 20.55], [5.59, 7.32, 21.16], [4.22, 9.18, 21.78], [-2.8, 4.86, 22.41], [6.99, 6.71, 23.01], [0.0, 2.4, 23.65], [-1.42, 4.26, 24.28], [0.0, 6.12, 24.9], [4.14, 7.96, 25.54], [-2.84, 3.61, 26.09], [1.27, 5.52, 26.85], [0.3, 1.04, 27.56], [-1.38, 2.74, 27.77], [-0.43, 4.78, 28.63], [4.04, 7.08, 29.24], [6.35, 7.68, 29.92], [1.69, 4.71, 30.31], [5.67, 7.31, 41.52], [5.67, 4.22, 41.45], [3.58, 7.31, 41.25], [3.57, 5.7, 40.11], [3.57, 8.93, 40.11], [5.66, 4.21, 38.59], [5.67, 7.31, 38.57], [3.56, 4.22, 38.58], [3.57, 8.87, 37.13], [3.57, 5.75, 37.13], [5.68, 7.33, 35.72], [5.66, 4.23, 35.72], [3.58, 7.3, 35.67], [3.61, 5.75, 34.19], [3.62, 8.91, 34.3], [5.67, 4.2, 32.89], [5.78, 7.37, 32.82], [3.58, 4.07, 32.75], [3.83, 8.98, 31.51], [3.78, 5.65, 31.47], [1.47, 1.12, 41.52], [1.47, 10.41, 41.45], [-0.62, 1.12, 41.25], [-0.63, 11.89, 40.11], [-0.62, 2.74, 40.11], [1.46, 10.4, 38.59], [1.47, 1.12, 38.57], [-0.63, 10.41, 38.58], [-0.63, 2.68, 37.13], [7.77, 5.75, 37.13], [1.47, 1.16, 35.77], [1.48, 10.42, 35.71], [-0.62, 1.15, 35.72], [7.79, 5.82, 34.29], [-0.6, 2.77, 34.28], [1.45, 10.37, 32.82], [1.49, 1.19, 32.95], [-0.62, 10.45, 32.9], [-0.12, 2.88, 31.22], [-0.3, 12.01, 31.38], [1.47, 7.31, 41.52], [1.47, 4.22, 41.45], [-0.62, 7.31, 41.25], [-0.63, 5.7, 40.11], [-0.62, 8.93, 40.11], [1.46, 4.21, 38.59], [1.47, 7.31, 38.57], [-0.63, 4.22, 38.58], [-0.63, 8.87, 37.13], [-0.62, 5.75, 37.13], [1.48, 7.31, 35.65], [1.47, 4.25, 35.69], [-0.63, 7.28, 35.66], [-0.65, 5.85, 34.08], [-0.63, 8.89, 34.32], [1.5, 4.33, 32.85], [1.49, 7.37, 32.64], [-0.61, 4.22, 32.7], [-0.87, 8.92, 31.5], [-0.67, 5.58, 31.12], [-2.73, 7.31, 41.52], [-2.72, 4.22, 41.45], [-4.81, 7.31, 41.25], [-4.82, 5.7, 40.11], [3.57, 2.74, 40.11], [-2.73, 4.21, 38.59], [-2.72, 7.31, 38.57], [-4.83, 4.22, 38.58], [3.57, 2.68, 37.13], [-4.82, 5.75, 37.13], [-2.73, 7.35, 35.68], [-2.71, 4.26, 35.69], [-4.83, 7.31, 35.73], [-4.86, 5.82, 34.25], [3.52, 2.69, 34.3], [-2.72, 4.34, 32.81], [-2.85, 7.36, 32.77], [-4.86, 4.29, 32.85], [3.13, 2.73, 31.16], [-5.21, 5.67, 31.17]], "largest_force_eV_per_A": 0.042}, "notes_on_the_results": {"warnings": ["The Fermi level has reached r²SCAN's own conduction band, whose carriers hold it back, so the barriers are less sure. The edges are read just behind the relaxed atoms.", "The joined cell has rearranged, moving an atom of Ga in CuGaSe₂ by 2.6 Å, and another search could end elsewhere.", "The crystals have begun to react or mix, and the values include that. These atoms have lost at least half of their shortest bonds to their own crystal, and are bonded to the other: 1 Ga of CuGaSe₂ (from Se to Ti) and 1 Se of CuGaSe₂ (from Ga to Ti)."]}, "run_times": ["structure search with the learned potential PET-MAD and D3 (200 atoms): 579 s on 16 vCPUs (AMD EPYC).", "r²SCAN+rVV10 potentials and edges of a bulk crystal in our DFT code (8 atoms): 7 s on 16 vCPUs (AMD EPYC).", "HSE06 band edges of a bulk crystal in our DFT code (8 atoms): 14 s on 16 vCPUs (AMD EPYC).", "r²SCAN+rVV10 relaxation of a slab in our DFT code, 7 runs (80 to 200 atoms): 117 to 2,109 s each on 16 vCPUs (AMD EPYC, Intel Xeon).", "r²SCAN+rVV10 single point of a slab in our DFT code, 3 runs (200 atoms): 448 to 663 s each on 60 vCPUs (Intel Xeon).", "r²SCAN+rVV10 single point of a slab in our DFT code, 4 runs (80 to 120 atoms): 107 to 568 s each on 16 vCPUs (Intel Xeon)."]}